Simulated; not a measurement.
{"subject": "a clean grain boundary", "material": "Si (diamond)", "boundary": "Σ51 (117)[1-10] symmetric tilt boundary", "method": "Plane-wave PAW DFT in our DFT code, at 0 K, without vibrations or spin–orbit coupling. The cell is a periodic bicrystal of 160 atoms, with two equivalent boundaries about 16 Å apart. r²SCAN relaxed its atoms (to 0.01 eV/Å, from a shaken start in place of the program's test for saddles) and its third vector, with the other two held at r²SCAN's bulk lattice. The boundary's energy is the bicrystal's excess over the perfect crystal, on the same k-points in the plane. The work of separation is the energy to part one boundary into two faces in the same repeat, so it has no plastic work and no larger reconstruction. The faces are as the cut leaves them, and may keep part of the boundary. r²SCAN relaxed the faces on a coarser mesh, and their energy is on the bicrystal's. The values in HSE06 and PBEsol are single points on r²SCAN's structures, scaled evenly to each method's own bulk volume. The bicrystal's mesh has 5 k-points (3 in HSE06), a Gaussian smearing of 0.01 eV is extrapolated to none, and the smooth cutoff's middle is 450 eV in r²SCAN, 300 eV in HSE06 and 450 eV in PBEsol. The search for lower electronic states was on for these energies.", "search": "Potentials only proposed the structures. 2,966 trials, many with annealing, varied the grains' slide and the boundary's number of atoms, in repeats of up to 2 coincidence cells. Most ran on Tersoff's and Kumagai's potentials for silicon, scaled to this lattice, and the learned potential PET-MAD ranked the best. The first two searches, which were independent, ended on the same energy. r²SCAN relaxed 3 candidates, and this is the lowest that ended soundly, or the simplest within 0.003 J/m² plus 0.7% of it. The cut is the weakest that the potential found among 112 flat and wavy ones, with the two weakest compared in r²SCAN.", "lab_check": "Our energies of semiconductors' boundaries have no lab check, as we found no usable measurement in Si or Ge.", "our_tests": "These are of samples from all our crystals. Of 62 boundaries searched again, about three times as long and from other seeds, 4 fell by 3 to 5% in energy and no other by over 1%. In 30, grains 1.7 times as thick changed the energy by 1.3% on average (at most 6.5%), and the excess volume by 0.03 Å (10% of its mean). Relaxing 13 again, with no symmetry and the program's own tolerances and test for saddles, left 12 within 0.5%, while one grain of the other transformed. On six, VASP's r²SCAN was within 3% of our DFT code's in the work of separation, and in the energy within 4%, or 0.003 J/m² for a twin of 0.02.", "doubts": ["Its work of separation is an upper bound, as a larger repeat or a further search may find a weaker cut.", "Some of these results are doubtful; see the notes after them."], "geometry": {"relation": "The upper grain is the lower one turned by 180° about the boundary's normal.", "disorientation_deg": 22.8, "lower_grain's_directions": {"x": "[1-10]", "y": "[77-2]"}, "r²SCAN_lattice_constants_A": [5.444, 5.444, 5.444], "in_series": ["symmetric tilt about [1-10], at 22.8° (the tilt angle, which is 0° on (001))"]}, "boundary_energy_J_m2": {"r²SCAN": 0.63, "HSE06": 0.61, "PBEsol": 0.525}, "work_of_separation_J_m2": {"r²SCAN": 2.38, "HSE06": 2.37, "PBEsol": 2.23}, "agreement": "The methods agree on the sign of the boundary's energy, and span 17% of r²SCAN's value. The methods agree on the sign of the work of separation, and span 6% of r²SCAN's value.", "r²SCAN_plain_faces": {"about": "r²SCAN relaxed the perfect crystal's slab, 14 Å thick or more and in its smallest repeat, at the flat cut on this plane that the potential found weakest. Where the grains' planes differ, it's the mean of their two slabs. They weren't rebuilt, and here lie well above the faces that the boundary's own cut leaves. The work to those faces is the work of that cleaving less the boundary's energy.", "work_of_cleaving_the_perfect_crystal_J_m2": 3.43, "work_of_separation_to_those_faces_J_m2": 2.8}, "r²SCAN_form": {"about": "A bond joins atoms within 2.95 Å. An atom is disturbed if its nearest shells, of twelve or more atoms, lie, as a root mean square, over a tenth of the shortest bond from their places in either grain. A hole's radius is the distance from its middle to the nearest nucleus. Counts are for one boundary.", "excess_volume_A3_per_A2": 0.3, "repeat_in_coincidence_cells": 2, "repeat's_area_A2": 105.8, "the_boundary's_plane_is": "no mirror or glide plane", "disturbed_atoms_per_nm2": 43.5, "net_bonds_missing_per_nm2": 0.0, "bonds_cut_in_separation_per_nm2": 11.3, "shortest_distances_A": {"bicrystal": {"Si–Si": 2.3}, "bulk": {"Si–Si": 2.36}}, "roomiest_hole's_radius_A": {"bicrystal": 2.98, "bulk": 2.36}}, "r²SCAN_sites": {"about": "The 12 most disturbed of the boundary's unlike sites, and then the bulk's.", "columns": ["element", "height_over_the_boundary_A", "in_each_repeat", "bonds", "shortest_bond_A", "mean_bond_A", "voronoi_volume_A3"], "rows": [["Si", 0.3, 1, 4, 2.33, 2.39, 21.9], ["Si", 0.22, 1, 4, 2.33, 2.37, 20.2], ["Si", -0.09, 1, 4, 2.33, 2.39, 19.6], ["Si", 0.06, 1, 4, 2.33, 2.42, 21.1], ["Si", 1.46, 1, 4, 2.35, 2.4, 22.1], ["Si", 1.46, 1, 4, 2.36, 2.4, 22.0], ["Si", -0.72, 1, 4, 2.36, 2.39, 22.7], ["Si", -0.76, 1, 4, 2.35, 2.38, 21.9], ["Si", 2.37, 1, 4, 2.34, 2.38, 21.5], ["Si", 2.32, 1, 4, 2.34, 2.39, 21.6], ["Si", -1.3, 1, 4, 2.33, 2.38, 21.6], ["Si", -1.31, 1, 4, 2.34, 2.38, 21.2], ["Si", "bulk", null, 4, 2.36, 2.36, 20.2]]}, "band_edges_eV": {"about": "The bicrystal's levels are of its sampled k-points alone, which can miss their extremes by tenths of an eV, and a level within about 0.05 eV of an edge can't be told from it. The grains' edges are the perfect crystal's, aligned by the potentials at the atoms in their middles, and where the grains differ, the edge nearer to midgap is taken, and their offset alone narrows the cell's gap. A level beyond its edge, or a gap wider than the crystal's, comes from that sampling or the thin grains, and means only that no level was found in the gap there.", "r²SCAN": {"gap": 1.06, "the_perfect_crystal's_gap": 0.8, "highest_filled_level_over_the_valence_edge": -0.21, "lowest_empty_level_over_the_conduction_edge": 0.05}, "HSE06": {"gap": 1.43, "the_perfect_crystal's_gap": 1.14, "highest_filled_level_over_the_valence_edge": -0.2, "lowest_empty_level_over_the_conduction_edge": 0.1}, "PBEsol": {"gap": 0.79, "the_perfect_crystal's_gap": 0.5, "highest_filled_level_over_the_valence_edge": -0.21, "lowest_empty_level_over_the_conduction_edge": 0.08}}, "r²SCAN_other_forms": [{"repeat_in_coincidence_cells": 2, "boundary_energy_J_m2": 0.635, "excess_volume_A3_per_A2": 0.24}, {"repeat_in_coincidence_cells": 2, "boundary_energy_J_m2": 0.648, "excess_volume_A3_per_A2": 0.3}], "r²SCAN_structure": {"about": "The relaxed bicrystal, in Cartesian Å. One boundary lies at z = 15.54, and the other at about 0.", "cell": [[7.699, 0.0, 0.0], [1.925, 13.746, 0.0], [0.0, 0.0, 31.087]], "atoms": ["Si 5.34 6.48 0.06", "Si 7.26 5.16 0.22", "Si 3.29 5.11 0.30", "Si 8.62 10.32 0.50", "Si 4.74 10.29 0.51", "Si 2.27 0.47 1.46", "Si 7.51 0.48 1.46", "Si 8.84 8.22 1.58", "Si 4.97 8.21 1.64", "Si 4.80 12.02 2.18", "Si 8.78 12.04 2.18", "Si 7.77 4.28 2.32", "Si 2.52 4.26 2.37", "Si 6.93 8.00 2.92", "Si 3.03 7.98 2.95", "Si 7.04 2.13 3.08", "Si 2.97 2.06 3.09", "Si 6.81 11.83 3.50", "Si 2.96 11.71 3.62", "Si 7.01 5.87 3.92", "Si 3.02 5.87 3.99", "Si 5.01 1.85 4.31", "Si 1.14 1.81 4.55", "Si 6.90 9.68 4.55", "Si 3.04 9.60 4.64", "Si 5.03 5.58 5.18", "Si 6.88 13.42 5.27", "Si 3.01 13.35 5.36", "Si 1.14 5.67 5.36", "Si 5.00 9.35 5.91", "Si 8.80 9.37 5.95", "Si 5.00 3.43 6.10", "Si 1.15 3.48 6.22", "Si 4.97 13.13 6.66", "Si 8.78 13.13 6.68", "Si 5.01 7.20 6.91", "Si 1.12 7.27 7.04", "Si 3.10 3.20 7.47", "Si 6.90 3.20 7.49", "Si 4.98 10.96 7.60", "Si 8.80 10.98 7.65", "Si 3.09 6.96 8.29", "Si 6.89 6.94 8.33", "Si 3.02 1.04 8.36", "Si 6.85 1.04 8.39", "Si 3.06 10.69 8.93", "Si 6.87 10.67 8.97", "Si 3.16 4.78 9.23", "Si 6.97 4.77 9.26", "Si 1.08 0.80 9.70", "Si 4.91 0.80 9.72", "Si 3.08 8.57 10.01", "Si 6.89 8.56 10.04", "Si 2.97 12.38 10.54", "Si 6.77 12.38 10.56", "Si 1.25 4.50 10.59", "Si 5.07 4.50 10.62", "Si 8.85 8.26 11.36", "Si 4.98 8.29 11.40", "Si 1.10 2.32 11.53", "Si 4.92 2.32 11.55", "Si 8.71 12.09 11.76", "Si 4.84 12.14 11.89", "Si 1.40 6.10 12.34", "Si 5.22 6.11 12.35", "Si 6.84 2.01 12.87", "Si 8.69 10.05 12.88", "Si 2.99 2.01 12.93", "Si 4.83 10.07 12.94", "Si 8.71 13.51 13.59", "Si 7.21 5.78 13.68", "Si 3.38 5.84 13.76", "Si 4.83 13.53 13.79", "Si 6.76 10.32 14.24", "Si 2.86 10.32 14.25", "Si 6.84 3.59 14.64", "Si 2.99 3.62 14.68", "Si 6.81 12.70 14.78", "Si 2.84 12.69 14.83", "Si 8.10 7.17 15.45", "Si 4.28 7.26 15.60", "Si 2.36 8.58 15.76", "Si 6.33 8.64 15.84", "Si 1.00 3.43 16.04", "Si 4.89 3.46 16.05", "Si 7.35 13.27 17.00", "Si 2.11 13.27 17.01", "Si 0.78 5.52 17.13", "Si 4.66 5.54 17.18", "Si 4.82 1.73 17.72", "Si 0.85 1.71 17.73", "Si 1.85 9.47 17.87", "Si 7.11 9.49 17.92", "Si 2.70 5.75 18.46", "Si 6.59 5.77 18.50", "Si 2.58 11.61 18.62", "Si 6.65 11.68 18.64", "Si 2.81 1.92 19.04", "Si 6.66 2.04 19.16", "Si 2.61 7.88 19.46", "Si 6.60 7.88 19.53", "Si 4.62 11.89 19.85", "Si 8.48 11.93 20.10", "Si 2.72 4.07 20.10", "Si 6.59 4.15 20.18", "Si 4.60 8.17 20.72", "Si 2.74 0.32 20.81", "Si 6.61 0.39 20.90", "Si 8.48 8.08 20.91", "Si 4.63 4.40 21.45", "Si 0.83 4.38 21.49", "Si 4.62 10.32 21.64", "Si 8.48 10.27 21.76", "Si 4.65 0.62 22.20", "Si 0.85 0.62 22.22", "Si 4.61 6.55 22.46", "Si 8.50 6.48 22.58", "Si 6.52 10.54 23.02", "Si 2.72 10.55 23.03", "Si 4.64 2.79 23.15", "Si 0.83 2.77 23.19", "Si 6.53 6.79 23.84", "Si 2.74 6.81 23.88", "Si 6.61 12.70 23.91", "Si 2.78 12.71 23.93", "Si 6.57 3.06 24.48", "Si 2.76 3.07 24.51", "Si 6.47 8.97 24.78", "Si 2.65 8.98 24.81", "Si 8.54 12.94 25.24", "Si 4.71 12.95 25.26", "Si 6.54 5.18 25.56", "Si 2.73 5.19 25.58", "Si 6.65 1.37 26.08", "Si 2.86 1.37 26.10", "Si 8.37 9.25 26.13", "Si 4.56 9.25 26.16", "Si 0.78 5.48 26.90", "Si 4.64 5.46 26.95", "Si 8.52 11.42 27.08", "Si 4.71 11.43 27.09", "Si 0.91 1.65 27.31", "Si 4.78 1.61 27.43", "Si 8.22 7.64 27.88", "Si 4.40 7.63 27.89", "Si 2.78 11.74 28.41", "Si 0.93 3.69 28.42", "Si 6.64 11.73 28.48", "Si 4.79 3.68 28.48", "Si 0.92 0.24 29.14", "Si 2.41 7.97 29.22", "Si 6.25 7.91 29.30", "Si 4.79 0.22 29.34", "Si 2.87 3.42 29.78", "Si 6.76 3.43 29.79", "Si 2.78 10.15 30.18", "Si 6.63 10.12 30.23", "Si 2.81 1.05 30.33", "Si 6.78 1.06 30.37", "Si 1.53 6.58 31.00"]}, "notes_on_the_results": {"doubts": ["The grains are distorted even in their middles (an atom's neighbours lie up to 0.14 Å from their places), so the two boundaries interact. ", "Its other forms may differ from it only in their grains' thickness.", "In r²SCAN and HSE06 the cleaved cell is spin-polarised."]}, "run_times": ["search for the boundary's low forms, on Tersoff's potential for silicon (in LAMMPS) and the learned potential PET-MAD, 2 runs: 854 to 1,216 s each on 16 vCPUs (AMD EPYC).", "search for the boundary's low forms, on Kumagai's potential for silicon (in LAMMPS) and the learned potential PET-MAD, 2 runs: 857 to 1,209 s each on 16 vCPUs (AMD EPYC).", "r²SCAN relaxation of the bulk, in our DFT code (2 atoms): 4 s on 16 vCPUs (AMD EPYC).", "r²SCAN relaxation of one form of the boundary, with single points of it and of the perfect crystal, in our DFT code, 3 runs (160 atoms): 82 to 292 s each on 16 vCPUs (AMD EPYC, Intel Xeon).", "r²SCAN single points of the bicrystal and the perfect crystal, in our DFT code, 3 runs (160 atoms): 141 to 233 s each on 16 vCPUs (AMD EPYC 9755, Intel Xeon).", "search for the weakest cut, on the learned potential PET-MAD (160 atoms): 142 s on 16 vCPUs (Intel Xeon).", "r²SCAN relaxation and single point of the cleaved cell, in our DFT code, 2 runs (160 atoms): 673 to 1,127 s each on 32 vCPUs (Intel Xeon).", "HSE06 relaxation of the bulk, in our DFT code (2 atoms): 17 s on 16 vCPUs (AMD EPYC).", "HSE06 single points of the bicrystal and the perfect crystal, in our DFT code (160 atoms): 30 s on one H100.", "HSE06 single point of the cleaved cell, in our DFT code (160 atoms): 37 s on one H100.", "PBEsol relaxation of the bulk, in our DFT code (2 atoms): 4 s on 16 vCPUs (AMD EPYC).", "PBEsol single points of the bicrystal and the perfect crystal, in our DFT code (160 atoms): 279 s on 16 vCPUs (Intel Xeon).", "PBEsol single point of the cleaved cell, in our DFT code (160 atoms): 131 s on 32 vCPUs (AMD EPYC 9755).", "search for the perfect crystal's weakest flat cut, on the learned potential PET-MAD (38 atoms): 32 s on 8 vCPUs (AMD EPYC).", "r²SCAN relaxation and single point of the cleaved cell, in our DFT code (38 atoms): 153 s on 8 vCPUs (AMD EPYC)."]}